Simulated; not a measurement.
{"property": "nucleation of a metal on a surface: a small cluster", "metal": "W", "atoms": 2, "substrate": "bare RuO₂(110)", "series": ["W clusters on bare RuO₂(110), by the number of atoms", "Clusters of 2 atoms on bare RuO₂(110), by the metal", "Clusters of 2 W atoms, by the substrate"], "slab": "The slab was cut from the bulk crystal, with 3 trilayers. The lowest is held at the bulk's places. Its cell has 108 atoms. This slab's lowest state is magnetic in r²SCAN+rVV10, and more weakly so in RPBE, which wasn't checked against a measurement.", "method": "Plane-wave PAW DFT, with a dipole correction, a 3×3 k-mesh and 0.15 eV of Gaussian smearing, from which the energies are extrapolated to none. PBEsol (cutoff 510 eV) chose the structures. r²SCAN+rVV10 (570 eV) and RPBE (510 eV) relaxed those again wherever they give a value, with no wider search. All are on r²SCAN+rVV10's lattice. In the DFT code each final energy had a search for lower electronic states with collinear spins, which doesn't try every magnetic order. There is no spin–orbit, zero-point or thermal term, and no vibrations were calculated. The free atom is in each method's lowest state, which needn't be the real atom's.", "search": "The learned potentials PET-MAD-S v1.6.0 and PET-OMat-S v1.0.0 (with D3) and a third one relaxed 430 random, grown and altered starts, and any that split or came within 4.3 Å of its periodic image was dropped. PBEsol at 450 eV on a 2×2 k-mesh shifted off Γ began to relax 8 of their low structures, and went on with 3, of which 2 had the full settings. A potential also chose some of the relaxations' steps, but every structure here ends on DFT's own forces (at most 0.06 eV/Å, or 0.08 in the other relaxed methods).", "definitions": "On the learned potentials most of this metal's clusters break bonds of this surface, so flat and heaped ones aren't compared. The energies are of the lowest structure that was met by relaxing clusters onto the surface, and include any reaction, so the binding against free atoms is only a lower bound. A positive binding is a gain.", "known_errors": "This method missed our own marks against measurements. In r²SCAN+rVV10, dimers' binding on metals had a median error of 47% (0.09 eV; always guessing the measured median gives 34%), too strong in 6 of 14, with the right sign in 10 of 11 changes over 0.1 eV. Lone atoms' binding, nearly all on metals, had a median error of 26% (0.53 eV; always guessing the measured median gives 15%), too strong in 21 of 26, with the right sign in 48 of 62 changes over 0.1 eV. Whether the flat cluster of six is the lower gave the observed wetting in 50 of 59 pairs, and wrongly said 'wets' in 9 and 'does not wet' in 0, while guessing that metals alone are wetted gets 50. No nitride, silica or passivated face was among these. A search of twice the effort from another seed, on 5 random pairs of this sort, ended over 0.1 eV lower for 3 of 10 structures and as much higher for 1 (by at most 0.6 eV, or 4% of that one's binding against free atoms).", "doubts": ["Some of these results are doubtful; see the notes after them."], "energies_eV": {"binding per atom, against lone adatoms": {"PBEsol": -0.7, "r²SCAN+rVV10": -1.29, "RPBE": -0.43}, "energy per atom over the bulk metal": {"PBEsol": -0.33, "r²SCAN+rVV10": -0.21, "RPBE": -0.55}, "binding per atom, against free atoms": {"PBEsol": 9.47, "r²SCAN+rVV10": 8.56, "RPBE": 8.2}}, "agreement_on_the_sign": {"binding per atom, against lone adatoms": "all 3 methods agree"}, "structures_in_PBEsol": {"surface_cell_ang": [[11.25, 0.0], [-4.16, 10.45]], "lowest": {"shape": "a line", "distances_between_neighbours_ang": [2.84], "each_atom's_nearest_in_the_slab_ang": ["O 1.84, O 1.92, O 1.95", "O 1.81, O 1.85, O 1.94, O 1.95"], "heights_over_the_clean_slab's_highest_atom_but_H_ang": [0.43, 0.52], "slab_bonds_parted": {"O–Ru": 2}, "largest_move_of_a_slab_atom_but_H_ang": 4.04, "bader_charge_e": 3.96, "atoms'_Hirshfeld_moments_muB": [0.0, 0.0], "moment_of_the_cell_muB": 3.9, "work_function_eV": 4.8, "binding_within_the_cluster_lifted_off_and_frozen_eV": 2.59, "binding_of_that_frozen_cluster_to_the_slab_eV": 16.35, "distance_to_its_periodic_image_ang": 9.5, "atoms_from_its_middle_ang": ["W -0.60 -1.29 -0.05", "W 0.60 1.29 0.05"], "nearest_slab_atoms_ang": ["O -0.11 2.96 0.05", "O -0.48 -3.12 -0.12", "O 2.44 1.35 -0.12", "O -0.11 -0.02 1.31", "O 0.45 1.07 -1.87", "O -0.97 -1.01 -1.94", "Ru 1.07 -0.92 -1.75", "Ru 1.57 2.75 -1.86", "Ru -2.16 -2.61 -1.74", "Ru -1.62 0.89 -1.69", "O 1.68 -2.77 -1.65"]}}, "lone_adatom": {"binding_against_the_free_atom_eV": {"PBEsol": 10.17, "r²SCAN+rVV10": 9.85, "RPBE": 8.63}, "in_PBEsol": {"each_atom's_nearest_in_the_slab_ang": ["O 1.79, O 1.79, O 1.89"], "heights_over_the_clean_slab's_highest_atom_but_H_ang": [-0.6], "slab_bonds_parted": {"O–Ru": 3}, "largest_move_of_a_slab_atom_but_H_ang": 2.16, "bader_charge_e": 2.71, "atoms'_Hirshfeld_moments_muB": [0.0], "moment_of_the_cell_muB": 5.3, "work_function_eV": 5.31}}, "free_atom's_unpaired_electrons": {"PBEsol": 6.0, "r²SCAN+rVV10": 6.0, "RPBE": 6.0}, "bulk_metal_cohesive_energy_eV": {"PBEsol": 9.14, "r²SCAN+rVV10": 8.35, "RPBE": 7.66}, "clean_slab_in_PBEsol": {"work_function_eV": 5.39}, "notes_on_the_results": {"doubts": ["On the learned potentials, bonds of the slab parted under 87% of the clusters of four that were let down on it. Such structures are many, so a lower one may well have been missed, for the lone adatom too.", "The clean slab is magnetic in PBEsol, r²SCAN+rVV10 and RPBE, which may be an artefact, and the energies there include whatever of that magnetism the metal quenches."]}, "run_times": ["relaxations with a learned potential, and not DFT, 3 runs (109 to 110 atoms): 12 to 26 s each on one shared H100.", "search for a cluster's structures on the learned potential PET-MAD-S v1.6.0, 2 runs (109 to 110 atoms): 588 to 1,044 s each on 8 vCPUs (AMD EPYC, Intel Xeon).", "search for a cluster's structures on the learned potential PET-OMat-S v1.0.0, 2 runs (109 to 110 atoms): 468 to 723 s each on 8 vCPUs (AMD EPYC).", "PBEsol points of a first look at a cluster, in the DFT code, 10 runs (109 to 110 atoms): 160 to 3,790 s each on 16 vCPUs (AMD EPYC, AMD EPYC 9755, Intel Xeon).", "PBEsol points of a first look at a cluster (first steps chosen on PET-MAD-S v1.6.0, corrected to them), in the DFT code, 2 runs (109 to 110 atoms): 272 to 470 s each on 16 vCPUs (Intel Xeon, Intel Xeon Platinum 8259CL).", "PBEsol points of a first look at a cluster (first steps chosen on PET-OMat-S v1.0.0, corrected to them), in the DFT code, 2 runs (109 to 110 atoms): 210 to 224 s each on 16 vCPUs (AMD EPYC, Intel Xeon 6975P-C).", "PBEsol points that relax a cluster (first steps chosen on PET-OMat-S v1.0.0, corrected to them), in the DFT code (110 atoms): 207 s on 16 vCPUs (Intel Xeon).", "PBEsol points that relax a cluster, in the DFT code, 2 runs (109 to 110 atoms): 386 to 574 s each on 16 vCPUs (AMD EPYC).", "PBEsol points that relax a cluster, with the search for lower states (first steps chosen on PET-OMat-S v1.0.0, corrected to them), in the DFT code (110 atoms): 1,568 s on 32 vCPUs (AMD EPYC 9755).", "PBEsol points that relax a cluster, with the search for lower states (first steps chosen on PET-MAD-S v1.6.0, corrected to them), in the DFT code (110 atoms): 906 s on 32 vCPUs (AMD EPYC 9755).", "r²SCAN+rVV10 points that relax a cluster, with the search for lower states (first steps chosen on PET-OMat-S v1.0.0, corrected to them), in the DFT code (110 atoms): 1,672 s on 32 vCPUs (Intel Xeon).", "RPBE points that relax a cluster, with the search for lower states (first steps chosen on PET-OMat-S v1.0.0, corrected to them), in the DFT code (110 atoms): 3,355 s on 32 vCPUs (AMD EPYC 9755).", "RPBE points that relax a cluster, with the search for lower states, in the DFT code, 2 runs (109 to 110 atoms): 1,095 to 1,437 s each on 32 vCPUs (AMD EPYC 9755).", "PBEsol single points of a cluster lifted off its slab, with the search for lower states, in the DFT code (2 atoms): 52 s on 8 vCPUs (AMD EPYC 9755).", "r²SCAN+rVV10 relaxation of a clean slab (108 atoms): 725 s on 16 vCPUs (AMD EPYC).", "PBEsol relaxation of a clean slab, 2 runs (108 atoms): 105 to 591 s each on 16 vCPUs (AMD EPYC).", "test of whether clusters break a slab's bonds, on the learned potential PET-MAD-S v1.6.0 (112 atoms): 652 s on 4 vCPUs (AMD EPYC).", "test of whether clusters break a slab's bonds, on the learned potential PET-OMat-S v1.0.0 (112 atoms): 414 s on 4 vCPUs (AMD EPYC).", "drawing of a cluster's random starts, 5 runs (109 to 111 atoms): 2 to 4 s each on 4 vCPUs (AMD EPYC).", "PBEsol points that relax a cluster, with the search for lower states, in the DFT code (109 atoms): 547 s on 32 vCPUs (AMD EPYC).", "r²SCAN+rVV10 points that relax a cluster, with the search for lower states, in the DFT code (109 atoms): 1,610 s on 32 vCPUs (Intel Xeon).", "RPBE relaxation of a clean slab, 2 runs (108 atoms): 111 to 871 s each on 16 vCPUs (AMD EPYC, Intel Xeon).", "PBEsol single point of a clean slab, with the search for lower states, in the DFT code (108 atoms): 368 s on 16 vCPUs (AMD EPYC).", "PBEsol states of a free atom in the DFT code (1 atoms): 14 s on 8 vCPUs (AMD EPYC).", "PBEsol relaxation of a bulk metal in the DFT code (1 atoms): 8 s on 8 vCPUs (AMD EPYC).", "r²SCAN+rVV10 single point of a clean slab, with the search for lower states, in the DFT code (108 atoms): 645 s on 16 vCPUs (AMD EPYC).", "r²SCAN+rVV10 states of a free atom in the DFT code (1 atoms): 43 s on 8 vCPUs (AMD EPYC).", "r²SCAN+rVV10 relaxation of a bulk metal in the DFT code (1 atoms): 11 s on 8 vCPUs (AMD EPYC).", "RPBE single point of a clean slab, with the search for lower states, in the DFT code (108 atoms): 355 s on 16 vCPUs (AMD EPYC).", "RPBE states of a free atom in the DFT code (1 atoms): 16 s on 8 vCPUs (AMD EPYC).", "RPBE relaxation of a bulk metal in the DFT code (1 atoms): 8 s on 8 vCPUs (AMD EPYC)."]}